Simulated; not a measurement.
{"series": "Pairs of N on a site of O with a defect on a site of In in bixbyite In2O3, at the charge +1", "what_changes": "the partner", "about": "These values are gathered from the members' own records, and the series may have further members that aren't given here. A pair of members is compared in the methods that have both. The methods disagree on it if two put it in opposite orders, each by more than any stated margin, and it's otherwise too close to tell if one is within that margin. Signs are counted likewise. A percentage is null where the mean size is within the margin. Agreement between methods doesn't show that they're right.", "quantities": [{"quantity": "the relaxation volume with the Fermi level tied to the conduction band's edge, in Å³", "methods_and_checks": ["Plane-wave PAW DFT, from supercells' stresses, with each method on its own lattice. Against measurements, and as a share of their mean size, HSE06 missed the volumes of 12 dopants in Si, Ge, GaAs and diamond by 20% on average, the pressure shifts of 16 levels in Si, Ge, GaAs and InP by 19%, and the traceless dipoles of 6 defects in Si and diamond by 26%, with every clear sign right. Most of those levels' shifts are largely the band's own. No other host was checked, and so no oxide or nitride."], "members": [{"member": "Al on a site of In", "HSE06": -2.7, "DD-r²SCAN": -2.8, "r²SCAN": -3.2}, {"member": "Ga on a site of In", "HSE06": 1.8, "DD-r²SCAN": 1.2, "r²SCAN": 1.1}, {"member": "Hf on a site of In", "note": "In the search this pair lay above its separated parts at every Fermi level, so it isn't bound, and would last only while they can't move.", "HSE06": 7.5, "DD-r²SCAN": 7.5, "r²SCAN": 6.7}, {"member": "Mg on a site of In", "HSE06": 5.9, "DD-r²SCAN": 5.3, "r²SCAN": 5.0}, {"member": "Mo on a site of In", "HSE06": 2.1, "DD-r²SCAN": 2.4, "r²SCAN": 2.0}, {"member": "Sn on a site of In", "HSE06": 6.3, "DD-r²SCAN": 6.1, "r²SCAN": 5.8}], "agreement": {"margin": 0.7, "all methods": {"on_each_member's_sign": {"agree": 6, "disagree": 0}, "on_each_pair's_order": {"agree": 13, "disagree": 0, "too_close_to_tell": 2}}, "DD-r²SCAN against HSE06": {"on_each_member's_sign": {"agree": 6, "disagree": 0}, "on_each_pair's_order": {"agree": 13, "disagree": 0, "too_close_to_tell": 2}, "mean_difference": -0.2, "mean_absolute_difference_as_percent_of_the_mean_size": 6.8, "mean_absolute_difference_in_changes_between_members_as_percent_of_their_mean_size": 9.4}, "r²SCAN against HSE06": {"on_each_member's_sign": {"agree": 6, "disagree": 0}, "on_each_pair's_order": {"agree": 13, "disagree": 0, "too_close_to_tell": 2}, "mean_difference": -0.583, "mean_absolute_difference_as_percent_of_the_mean_size": 13.3, "mean_absolute_difference_in_changes_between_members_as_percent_of_their_mean_size": 7.5}}}]}